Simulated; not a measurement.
{"material": "Pm-3m ThTe(100) on P2₁/c TaON(111)", "family": "metals on semiconductors and insulators", "design": {"substrate": "TaON", "film": "ThTe", "fit": 1}, "method": "One abrupt interface between two stoichiometric slabs in vacuum, at 0 K, with the film strained to the substrate. Indices are on the axes of each space group's standard setting. Each crystal was relaxed beforehand in r²SCAN+rVV10 in VASP. The learned potential PET-MAD ranked its faces and endings, and with D3 chose the arrangement, and but for magnetic metals and some other magnets set the film's thinning and inner displacements and each slab's far face, which DFT holds as they are. r²SCAN+rVV10 in our DFT code (PAW, 480 eV, dipole correction) relaxed up to 6 Å on each side of the interface, and the same atoms of each slab alone, for up to three pairs of endings. The values are those of the pair with the highest work of separation less the cost of its two cuts, which is the potential's less what the bare slabs gain in DFT. Band edges are those of the unstrained bulk crystals in HSE06, plus any spin–orbit shift from r²SCAN in VASP, lined up by the atoms' potentials in each slab's middle, and followed to the interface along any field there.", "check_against_measurements": {"summary": "The barriers were compared with published measurements on 249 pairs, whatever face was measured and with a pair's two barriers related by its measured gap, and were 0.45 eV off for electrons and 0.53 for holes (root mean square), with the largest misses on wide gaps. Their differences between two substrates under one metal beat predicting none, though for electrons only narrowly without the gaps of over 5 eV, but those between two metals on one substrate didn't: they were 0.44 eV off against 0.38, though 70% of those measured at 0.2 eV or more had the right sign. The works were compared with those of 62 pairs, mostly from liquid drops on ceramics or glass and then raised by 28% (the median by which the solid metals' calculated surface energies exceed their liquids' measured surface tensions), and were 0.76 J/m² too high on average, most of all on nitrides, SiC and diamond, and their differences were worse than predicting none (1.04 against 0.54 J/m²). The dipole is unchecked. Where two metals' barriers were calculated to differ by 0.65 eV or more, the measured difference was typically a third of that, so a ranking of metals is the calculation's, and may not hold in real contacts. The 25 electron barriers that were calculated at 0.6 eV or less, with 1.5 eV or more for holes, were 0.5 eV too low on average. About a fifth of the library was added after this comparison: most of its magnets, ordered alloys and semimetals, every crystal of over 24 atoms, and those with Pr, Nd or a noble gas. Eleven electron barriers with those metals, seven of them Cr's, were then 0.77 eV off, or 0.43 without Cr on BN, which was 2.2 eV too low. Three more were stopped unfinished.", "properties": {"electron barrier": {"bar": "missed, with an error in a change of substrate of 0.63 eV, against a bar of 0.40 and 1.31 for predicting no change", "least_change_taken_as_resolved": "0.65 eV"}, "hole barrier": {"bar": "missed, with an error in a change of substrate of 0.80 eV, against a bar of 0.40 and 1.71 for predicting no change", "least_change_taken_as_resolved": "0.8 eV"}}, "failed": {"a barrier's change between two metals on one substrate": "an error of 0.44 eV, against a bar of 0.40 and 0.38 for predicting no change", "work of separation": "an error in a change of 1.04 J/m², against a bar of 0.45 and 0.54 for predicting no change"}}, "known_limit": "Against measurements of liquid metals on crystals with a gap, this method's works of separation did worse than predicting no change. They are those of ideal, clean faces, and can be many times the measured ones, above all on diamond, SiC and nitrides.", "warnings": ["Nothing tests how far the two crystals would react in time, or whether this interface could be grown. Other faces, endings or oxygen contents can give very different values."], "caution": "Some of these results are doubtful; see the notes after them.", "substrate": {"formula": "TaON", "space_group": "P2_1/c", "lattice_lengths_A": [4.957, 5.031, 5.174], "face": "(111)", "cells_in_the_ending": 1, "outer_planes_before_relaxing": "ON, ON at 0.6 Å, Ta₄ at 1.2 Å, ON at 1.7 Å", "on_the_relaxed_bare_face": "each element's outermost atom lies at a depth of 0.0 Å for O, 0.2 Å for N and 0.9 Å for Ta", "hse06_gap_eV": 3.08, "r2scan_rvv10_gap_without_spin_orbit_coupling_eV": 2.31, "spin_orbit_coupling_included": true, "bare_ionisation_energy_eV": 7.37, "bare_electron_affinity_eV": 4.29}, "film": {"formula": "ThTe", "space_group": "Pm-3m", "lattice_lengths_A": [3.852, 3.852, 3.852], "face": "(100)", "cells_in_the_ending": 1, "outer_planes_before_relaxing": "Th, Te at 1.9 Å", "on_the_relaxed_bare_face": "each element's outermost atom lies at a depth of 0.0 Å for Th and 1.7 Å for Te", "note": "The lattice lengths are the unstrained crystal's, and the bare levels the strained film's.", "bare_work_function_eV": 3.97}, "fit": "6 cells of ThTe(100) on 2 of TaON(111), with [010] along [10-1], in 92.8 Å² and 204 atoms; the film is strained by +4.2% and +0.0% in the plane and −1.5% along its normal", "values": {"electron_barrier_eV": 0.13, "hole_barrier_eV": 2.95, "work_of_separation_J_per_m2": 3.25, "shortest_distance_across_A": 2.2, "interface_dipole_eV": -0.45}, "standard_errors": {"electron_barrier_eV": 0.2, "hole_barrier_eV": 0.2, "interface_dipole_eV": 0.2}, "definitions": {"electron_barrier_eV": "The substrate's conduction edge less the Fermi level.", "hole_barrier_eV": "The Fermi level less the substrate's valence edge.", "work_of_separation_J_per_m2": "The energy to part the interface into two relaxed slabs, with the film still strained.", "shortest_distance_across_A": "The shortest distance between an atom of the substrate and one of the film.", "interface_dipole_eV": "How far joining raises the film's levels against the substrate's, from where a common vacuum level puts them.", "standard_errors": "Rough allowances for tied endings, a field in a slab, charge in r²SCAN's bands or a semimetal's gap on the k-mesh. They aren't statistical, and leave out the method's own error."}, "search": ["the learned potential PET-MAD, with D3's dispersion, relaxed 32 placings of 2 pairs of endings, and has a work of separation of 3.14 J/m² for this one", "TaON ends, before relaxing and in one cell of its face, in ON, ON at 0.6 Å, Ta₄ at 1.2 Å, ON at 1.7 Å", "ThTe ends, before relaxing and in one cell of its face, in Th, Te at 1.9 Å"], "other_endings": [], "bonding": "shortest distance across 2.20 Å (Th–O, the film's atom first); contacts within 1.17 times their covalent radii and 0.7 Å of both atoms' shortest: Th–O 7.5 per nm² at 2.20–2.55 Å, Th–N 9.7 per nm² at 2.23–2.79 Å, Th–Ta 1.1 per nm² at 3.00 Å", "structure": {"cell_A": [[4.082, 6.572, 0.0], [-10.044, 6.572, 0.0], [0.0, 0.0, 43.2]], "symbols": "O N O N Ta Ta Ta Ta N O N O O N O N Ta Ta Ta Ta N O N O O N O N Ta Ta Ta Ta N O N O O N O N Ta Ta Ta Ta N O N O O N O N Ta Ta Ta Ta N O N O O N O N Ta Ta Ta Ta N O N O O N O N Ta Ta Ta Ta N O N O O N O N Ta Ta Ta Ta N O N O O N O N Ta Ta Ta Ta N O N O O N O N Ta Ta Ta Ta N O N O O N O N Ta Ta Ta Ta N O N O O N O N Ta Ta Ta Ta N O N O O N O N Ta Ta Ta Ta N O N O O N O N Ta Ta Ta Ta N O N O Te Th Te Th Te Th Te Th Te Th Te Th Te Th Te Th Te Th Te Th Te Th Te Th Te Th Te Th Te Th Te Th Te Th Te Th", "substrate_atoms": 168, "positions_from_the_learned_potential_A": [[-4.13, 7.82, 6.83], [-7.03, 8.49, 7.03], [-1.97, 6.11, 7.16], [1.32, 5.19, 7.25], [-7.3, 6.61, 7.74], [3.07, 6.15, 7.78], [1.75, 3.25, 7.98], [-5.23, 8.99, 8.01], [-6.5, 10.66, 8.32], [-0.31, 3.18, 8.39], [-5.48, 7.25, 8.87], [-8.29, 7.98, 9.05], [-0.53, 5.62, 9.49], [3.71, 6.27, 9.71], [1.59, 3.9, 9.93], [-5.18, 9.47, 10.1], [-6.55, 10.93, 10.45], [-0.43, 3.87, 10.47], [-4.78, 7.44, 10.76], [-8.65, 6.98, 10.76], [-0.01, 1.86, 11.1], [-6.76, 7.42, 11.29], [-1.86, 5.05, 11.51], [2.42, 5.74, 11.77], [-7.02, 9.93, 12.2], [0.25, 4.06, 12.44], [-4.91, 8.28, 12.71], [-8.68, 7.26, 12.86], [-0.03, 2.15, 13.21], [-6.89, 8.23, 13.25], [-1.2, 5.23, 13.45], [1.99, 4.74, 13.5], [0.59, 6.2, 13.84], [-6.16, 11.76, 14.0], [1.71, 2.83, 14.27], [-1.06, 3.53, 14.51], [-0.46, 1.13, 14.94], [-6.21, 8.4, 15.18], [-1.32, 6.05, 15.45], [1.97, 5.03, 15.6], [0.57, 6.49, 15.95], [-6.28, 12.57, 16.0], [-7.66, 9.58, 16.19], [-4.47, 9.09, 16.24], [-5.87, 10.55, 16.59], [0.4, 2.96, 16.74], [-4.75, 7.18, 17.01], [-7.52, 7.88, 17.25], [0.14, 5.48, 17.68], [-2.63, 6.18, 17.92], [2.26, 3.83, 18.19], [-4.49, 9.38, 18.34], [-5.89, 10.84, 18.69], [0.28, 3.78, 18.74], [-4.08, 7.35, 18.93], [-7.95, 6.86, 18.98], [0.7, 1.75, 19.33], [-6.06, 7.3, 19.48], [-1.17, 4.95, 19.75], [3.12, 5.65, 19.99], [-6.29, 9.87, 20.46], [0.97, 3.96, 20.68], [-4.2, 8.12, 20.94], [-8.01, 7.17, 21.14], [0.68, 2.08, 21.44], [-6.21, 8.15, 21.45], [-0.51, 5.12, 21.63], [2.7, 4.68, 21.75], [1.26, 6.04, 22.2], [-5.45, 11.72, 22.33], [-7.6, 9.39, 22.53], [-0.38, 3.46, 22.75], [0.32, 1.21, 23.34], [-5.38, 8.31, 23.31], [-0.6, 5.79, 24.2], [2.73, 4.93, 24.29], [1.33, 6.49, 24.32], [-2.68, 5.86, 24.2], [-6.66, 9.54, 24.43], [-1.04, 2.46, 24.35], [-5.01, 10.17, 25.53], [0.24, 3.41, 25.64], [-3.9, 7.04, 25.32], [-6.71, 7.69, 25.61], [-1.15, 1.25, 6.83], [0.04, 8.49, 7.03], [-9.03, 6.11, 7.16], [-5.74, 5.19, 7.25], [-0.24, 6.61, 7.74], [-4.0, 6.15, 7.78], [-1.23, 9.82, 7.98], [-2.24, 2.42, 8.01], [-3.52, 4.09, 8.32], [-3.29, 9.76, 8.39], [1.58, 7.25, 8.87], [-1.23, 7.98, 9.05], [-7.6, 5.62, 9.49], [-3.35, 6.27, 9.71], [-5.47, 3.9, 9.93], [-2.19, 2.9, 10.1], [-3.57, 4.36, 10.45], [-3.41, 10.45, 10.47], [2.29, 7.44, 10.76], [-1.59, 6.98, 10.76], [-2.99, 8.43, 11.1], [0.3, 7.42, 11.29], [-4.84, 11.62, 11.51], [-4.64, 5.74, 11.77], [-4.04, 3.36, 12.2], [-2.73, 10.63, 12.44], [-1.93, 1.7, 12.71], [-1.62, 7.26, 12.86], [-3.01, 8.72, 13.21], [0.18, 8.23, 13.25], [-4.18, 11.81, 13.45], [-5.08, 4.74, 13.5], [-6.47, 6.2, 13.84], [-3.18, 5.18, 14.0], [-1.27, 9.4, 14.27], [-4.04, 10.1, 14.51], [-3.44, 7.71, 14.94], [0.85, 8.4, 15.18], [-8.39, 6.05, 15.45], [-5.1, 5.03, 15.6], [-6.49, 6.49, 15.95], [-3.3, 6.0, 16.0], [-0.6, 9.58, 16.19], [-1.49, 2.52, 16.24], [-2.89, 3.98, 16.59], [-2.58, 9.53, 16.74], [2.31, 7.18, 17.01], [-0.46, 7.88, 17.25], [-6.92, 5.48, 17.68], [-5.61, 12.75, 17.92], [-4.8, 3.83, 18.19], [-1.51, 2.81, 18.34], [-2.91, 4.27, 18.69], [-2.7, 10.35, 18.74], [-1.1, 0.78, 18.93], [-0.89, 6.86, 18.98], [-2.28, 8.32, 19.33], [1.01, 7.3, 19.48], [-4.15, 11.52, 19.75], [-3.94, 5.65, 19.99], [-3.32, 3.26, 20.45], [-2.03, 10.52, 20.66], [-1.2, 1.56, 21.0], [-0.91, 7.13, 21.11], [-2.32, 8.61, 21.39], [0.86, 8.12, 21.45], [-7.59, 5.11, 21.63], [-4.4, 4.66, 21.69], [-5.87, 6.08, 22.04], [-2.43, 5.04, 22.29], [-0.61, 9.34, 22.41], [-3.37, 9.99, 22.68], [-2.54, 7.6, 23.2], [-2.67, 1.81, 23.4], [-7.6, 5.7, 24.16], [-4.47, 4.92, 23.8], [-5.72, 6.48, 24.13], [-5.55, 12.61, 24.25], [-4.17, 2.98, 24.35], [-3.71, 8.86, 24.34], [-2.49, 3.79, 25.31], [-1.98, 9.7, 25.08], [-1.06, 0.78, 25.58], [0.03, 7.84, 25.6], [-1.82, 8.31, 36.37], [-4.51, 7.75, 34.69], [-1.82, 8.32, 32.67], [-4.46, 7.75, 30.87], [-1.87, 8.38, 28.62], [-4.92, 8.02, 27.16], [1.53, 6.12, 36.37], [-1.17, 5.56, 34.69], [1.53, 6.12, 32.67], [-1.29, 5.64, 30.81], [1.34, 6.17, 29.11], [-0.74, 5.24, 26.55], [-5.17, 10.5, 36.37], [-7.86, 9.94, 34.69], [-5.17, 10.51, 32.67], [-7.8, 9.91, 30.71], [-5.04, 10.51, 29.14], [-8.8, 8.23, 26.64], [-3.86, 5.02, 36.37], [-6.55, 4.47, 34.69], [-3.86, 5.03, 32.67], [-6.41, 4.39, 30.76], [-3.81, 5.03, 28.62], [-3.19, 11.27, 26.47], [-0.51, 2.83, 36.37], [-3.21, 2.28, 34.69], [-0.51, 2.84, 32.67], [-3.23, 2.33, 30.87], [-0.48, 2.96, 29.07], [-2.78, 2.07, 27.19], [-7.21, 7.21, 36.37], [-9.9, 6.66, 34.69], [-7.21, 7.22, 32.67], [-9.95, 6.7, 30.73], [-7.16, 7.04, 29.09], [-6.87, 11.66, 26.8]], "relaxed_positions_A": [[-4.13, 7.82, 6.83], [-7.03, 8.49, 7.03], [-1.97, 6.11, 7.16], [1.32, 5.19, 7.25], [-7.3, 6.61, 7.74], [3.07, 6.15, 7.78], [1.75, 3.25, 7.98], [-5.23, 8.99, 8.01], [-6.5, 10.66, 8.32], [-0.31, 3.18, 8.39], [-5.48, 7.25, 8.87], [-8.29, 7.98, 9.05], [-0.53, 5.62, 9.49], [3.71, 6.27, 9.71], [1.59, 3.9, 9.93], [-5.18, 9.47, 10.1], [-6.55, 10.93, 10.45], [-0.43, 3.87, 10.47], [-4.78, 7.44, 10.76], [-8.65, 6.98, 10.76], [-0.01, 1.86, 11.1], [-6.76, 7.42, 11.29], [-1.86, 5.05, 11.51], [2.42, 5.74, 11.77], [-7.02, 9.93, 12.2], [0.25, 4.06, 12.44], [-4.91, 8.28, 12.71], [-8.68, 7.26, 12.86], [-0.03, 2.15, 13.21], [-6.89, 8.23, 13.25], [-1.2, 5.23, 13.45], [1.99, 4.74, 13.5], [0.59, 6.2, 13.84], [-6.16, 11.76, 14.0], [1.71, 2.83, 14.27], [-1.06, 3.53, 14.51], [-0.46, 1.13, 14.94], [-6.21, 8.4, 15.18], [-1.32, 6.05, 15.45], [1.97, 5.03, 15.6], [0.57, 6.49, 15.95], [-6.28, 12.57, 16.0], [-7.66, 9.58, 16.19], [-4.47, 9.09, 16.24], [-5.87, 10.55, 16.59], [0.4, 2.96, 16.74], [-4.75, 7.18, 17.01], [-7.52, 7.88, 17.25], [0.14, 5.48, 17.68], [-2.63, 6.18, 17.92], [2.26, 3.83, 18.19], [-4.49, 9.38, 18.34], [-5.89, 10.84, 18.69], [0.28, 3.78, 18.74], [-4.08, 7.35, 18.93], [-7.95, 6.86, 18.98], [0.7, 1.75, 19.33], [-6.06, 7.3, 19.48], [-1.17, 4.95, 19.75], [3.12, 5.65, 19.99], [-6.29, 9.86, 20.43], [0.98, 3.99, 20.65], [-4.19, 8.14, 20.93], [-7.98, 7.17, 21.09], [0.7, 2.11, 21.39], [-6.2, 8.15, 21.44], [-0.49, 5.1, 21.69], [2.71, 4.67, 21.78], [1.29, 6.04, 22.18], [-5.49, 11.72, 22.33], [-7.57, 9.38, 22.53], [-0.41, 3.41, 22.68], [0.39, 1.14, 23.11], [-5.4, 8.23, 23.29], [-0.62, 5.69, 23.98], [2.71, 4.9, 24.25], [1.3, 6.39, 24.32], [-2.71, 5.89, 24.17], [-6.59, 9.48, 24.46], [-0.88, 2.12, 24.25], [-5.03, 10.29, 25.53], [0.19, 3.23, 25.57], [-3.97, 7.06, 25.27], [-6.76, 7.66, 25.55], [-1.15, 1.25, 6.83], [0.04, 8.49, 7.03], [-9.03, 6.11, 7.16], [-5.74, 5.19, 7.25], [-0.24, 6.61, 7.74], [-4.0, 6.15, 7.78], [-1.23, 9.82, 7.98], [-2.24, 2.42, 8.01], [-3.52, 4.09, 8.32], [-3.29, 9.76, 8.39], [1.58, 7.25, 8.87], [-1.23, 7.98, 9.05], [-7.6, 5.62, 9.49], [-3.35, 6.27, 9.71], [-5.47, 3.9, 9.93], [-2.19, 2.9, 10.1], [-3.57, 4.36, 10.45], [-3.41, 10.45, 10.47], [2.29, 7.44, 10.76], [-1.59, 6.98, 10.76], [-2.99, 8.43, 11.1], [0.3, 7.42, 11.29], [-4.84, 11.62, 11.51], [-4.64, 5.74, 11.77], [-4.04, 3.36, 12.2], [-2.73, 10.63, 12.44], [-1.93, 1.7, 12.71], [-1.62, 7.26, 12.86], [-3.01, 8.72, 13.21], [0.18, 8.23, 13.25], [-4.18, 11.81, 13.45], [-5.08, 4.74, 13.5], [-6.47, 6.2, 13.84], [-3.18, 5.18, 14.0], [-1.27, 9.4, 14.27], [-4.04, 10.1, 14.51], [-3.44, 7.71, 14.94], [0.85, 8.4, 15.18], [-8.39, 6.05, 15.45], [-5.1, 5.03, 15.6], [-6.49, 6.49, 15.95], [-3.3, 6.0, 16.0], [-0.6, 9.58, 16.19], [-1.49, 2.52, 16.24], [-2.89, 3.98, 16.59], [-2.58, 9.53, 16.74], [2.31, 7.18, 17.01], [-0.46, 7.88, 17.25], [-6.92, 5.48, 17.68], [-5.61, 12.75, 17.92], [-4.8, 3.83, 18.19], [-1.51, 2.81, 18.34], [-2.91, 4.27, 18.69], [-2.7, 10.35, 18.74], [-1.1, 0.78, 18.93], [-0.89, 6.86, 18.98], [-2.28, 8.32, 19.33], [1.01, 7.3, 19.48], [-4.15, 11.52, 19.75], [-3.94, 5.65, 19.99], [-3.32, 3.25, 20.42], [-2.05, 10.51, 20.65], [-1.21, 1.57, 20.94], [-0.9, 7.13, 21.1], [-2.31, 8.6, 21.42], [0.87, 8.1, 21.47], [-7.59, 5.13, 21.67], [-4.4, 4.64, 21.68], [-5.83, 6.07, 22.01], [-2.47, 5.05, 22.25], [-0.58, 9.33, 22.42], [-3.36, 10.01, 22.71], [-2.55, 7.62, 23.22], [-2.67, 1.72, 23.45], [-7.65, 5.83, 23.9], [-4.48, 4.91, 23.81], [-5.79, 6.45, 24.1], [-5.62, 12.7, 24.31], [-4.15, 2.96, 24.37], [-3.8, 8.94, 24.37], [-2.54, 3.65, 25.35], [-1.95, 9.69, 25.15], [-1.18, 0.62, 25.77], [-0.05, 7.77, 25.53], [-1.92, 8.08, 36.47], [-4.61, 7.53, 34.79], [-1.92, 8.09, 32.77], [-4.58, 7.51, 30.93], [-1.92, 8.1, 28.82], [-4.88, 7.67, 27.22], [1.43, 5.89, 36.47], [-1.26, 5.34, 34.79], [1.43, 5.9, 32.77], [-1.31, 5.38, 30.87], [1.31, 5.96, 29.16], [-0.81, 5.09, 26.45], [-5.27, 10.27, 36.47], [-7.96, 9.72, 34.79], [-5.26, 10.28, 32.77], [-7.94, 9.73, 30.84], [-5.19, 10.24, 29.18], [-8.78, 8.16, 26.68], [-3.96, 4.79, 36.47], [-6.65, 4.24, 34.79], [-3.96, 4.8, 32.77], [-6.6, 4.22, 30.86], [-3.98, 4.8, 28.8], [-3.11, 10.92, 26.69], [-0.61, 2.6, 36.47], [-3.3, 2.05, 34.79], [-0.61, 2.61, 32.77], [-3.32, 2.09, 30.9], [-0.56, 2.74, 29.14], [-2.79, 1.87, 27.14], [-7.31, 6.99, 36.47], [-10.0, 6.43, 34.79], [-7.3, 6.99, 32.77], [-10.0, 6.45, 30.82], [-7.26, 6.87, 29.17], [-6.9, 11.57, 26.78]], "largest_force_eV_per_A": 0.074}, "notes_on_the_results": {"warnings": ["The Fermi level has reached r²SCAN's own conduction band, whose carriers hold it back, so the barriers are less sure. The edges are read just behind the relaxed atoms.", "The joined cell has rearranged, moving an atom of Th in ThTe by 1.8 Å, and another search could end elsewhere.", "The crystals have begun to react or mix, and the values include that. These atoms have lost at least half of their shortest bonds to their own crystal, and are bonded to the other: 1 O of TaON (from Ta to Th)."]}, "run_times": ["structure search with the learned potential PET-MAD and D3 (204 atoms): 632 s on 16 vCPUs (AMD EPYC).", "r²SCAN+rVV10 potentials and edges of a bulk crystal in our DFT code (12 atoms): 6 s on 16 vCPUs (AMD EPYC).", "HSE06 band edges of a bulk crystal in our DFT code (12 atoms): 8 s on 16 vCPUs (AMD EPYC).", "r²SCAN+rVV10 relaxation of a slab in our DFT code, 2 runs (168 to 204 atoms): 149 to 1,820 s each on 16 vCPUs (AMD EPYC).", "r²SCAN+rVV10 single point of a slab in our DFT code (204 atoms): 301 s on 60 vCPUs (Intel Xeon).", "r²SCAN+rVV10 single point of a slab in our DFT code, 2 runs (36 to 168 atoms): 17 to 291 s each on 16 vCPUs (AMD EPYC).", "r²SCAN+rVV10 relaxation of a slab in our DFT code (36 atoms): 139 s on 16 vCPUs (AMD EPYC)."]}